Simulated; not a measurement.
{"reaction": "ReCl5 + SiCl2 → Re(SiCl3)Cl4", "what": "Insertion in the gas: SiCl2 inserts into the Re–Cl bond.", "about": "One reaction of two uncharged molecules in the gas. The first is a precursor for atomic layer or chemical vapour deposition, a fragment of one or the product of its earlier exchanges, and the other a co-reactant, etchant, by-product or radical that it may meet. Such reactions run where doses overlap, and are only analogues of those on a surface. The reaction was listed by rule, so the same pair may react faster in another way, and its molecules may never have been made. Each is taken as a monomer, though some, such as BH3 and many of Al's, dimerise. Formulas show which atoms are joined, and no multiple bonds.", "method": {"program": "PySCF 2.15.1, in Gaussian basis sets with density fitting. Elements beyond Kr have scalar-relativistic core potentials, and lighter ones no relativity.", "search": "The learned potential OrbMol-v2 searched each molecule's shapes, conformers and spins. It sought the path from random guesses with the bonds half made, and by drawing the free molecules together, and followed each saddle down on both sides. Isomers of one complex are taken to interconvert freely.", "structures": "The lowest few forms of each molecule and the lowest path's saddles were relaxed in ωB97X-D3(BJ), in def2-TZVP with def2-SVP on C and H. So were that path's intermediates, and the reactants' complex and the deepest one where the potential binds them by over 34 kJ/mol, in one whole spin. That functional also gave the harmonic vibrations (by finite differences), the dipoles, the Mayer bond orders and the Hirshfeld charges, whose free atoms are spherical, spin-restricted Hartree–Fock ones.", "energies": "Single points on those structures in def2-TZVPD, with no counterpoise correction. ωB97M-V is the main method, and each molecule has the spin that is lowest in it. Open shells are unrestricted, and so is a singlet saddle, pair's complex or molecule with a partly filled d shell, where ωB97X-D3(BJ) finds that lower. Those states were tested for stability only in that functional, from which the others start. The d⁰ molecules of Cr, Ru and Os were tested too, unless a doubt says otherwise, but are taken as open shells only where all four functionals prefer that by 8 kJ/mol or more, since exact exchange favours it. Other singlet molecules are restricted and untested. r²SCAN has no exact exchange, and usually puts barriers too low. Spin–orbit coupling is left out, but for the levels of free O, OH and halogen atoms, which are from separate first-order PBE0 runs in our DFT code.", "CCSD(T)": "On restricted Hartree–Fock orbitals with a frozen core, in def2-TZVPP, plus MP2's change on going to def2-QZVPP. It isn't extrapolated to a complete basis. Transition metals' outer s and p shells, and the d shells of Ga to Br and In to I, are correlated in these valence bases with no counterpoise correction, which overbinds their saddles and complexes (by up to 26 kJ/mol, or 39%, in a few tests in MP2).", "thermal_terms": "Ideal gases at 1 bar, of rigid rotors with unscaled harmonic vibrations, each in one conformer. The entropy of modes under about 100 cm⁻¹ is damped by Grimme's formula. All the methods share these terms.", "rates": "Transition-state theory from the free reactants over each saddle, with Eckart's tunnelling. That is in series with their meeting, as hard spheres 5 Å across, and with the products' parting, by detailed balance with such a meeting (or for a single product, with its falling apart at kT/h). They're forward rates, in the limit of high pressure, with any complex in a steady state. An error of 10 kJ/mol changes one eightfold at 300 °C. The shared entropies' error can be tenfold too, and isn't in the spread."}, "known_errors": ["Against measurements on small molecules, ωB97M-V missed three of our five marks. Its reaction enthalpies are off by 7 kJ/mol on average (8%) in 27 cases with no transition metal, which passed, and by 20 (24%) in 14 with one, which missed. Its 16 rates of abstraction are off threefold on average, which passed. Its 12 other rates are off twentyfold, and their changes between like cases by 106%, which missed. The worst are its only two of transition metals: Ti(NMe2)4 with NH3 is ten million times too slow, for no known reason, and Fe(CO)4 with H2, which changes spin, 20,000 times too fast. Its 20 activation energies are off by 7 kJ/mol (42%), which missed. In that order CCSD(T), which lacks that Ti case, is off by 6%, 16%, elevenfold, eightfold and 21%. Four more cases have no calculated rate. Nearly all the rates are of silanes and germanes, and none is of Mo, W, Ru, Rh or Ir, nor of an exchange between centres, a silylation, an addition to an oxo or a transfer of O.", "In 47 random cases with a rate, most of them small, a separate search from other random starts gave one over ten times higher in 1 (2%), by 300,000 times, and over ten times lower in 2.", "DFT refines only the potential's lowest saddle for a stage, unless that fails. "], "molecules": {"ReCl5": {"spin": "triplet", "other_spins_over_it_kJ_mol": {"singlet, as one determinant that mixes spins (⟨S²⟩ is 1.00 in ωB97M-V), so the pure spin's gap can be twice this": {"ωB97M-V": 32.3, "PW6B95-D3(BJ)": 27.5, "PBE0-D3(BJ)": 29.9, "r²SCAN-D4": 32.7}}, "reacting_bonds": ["Re–Cl 2.29 Å, order 1.04"], "charges_e": ["Re +0.46"], "dipole_D": 0.01, "symmetry_number": 6}, "SiCl2": {"spin": "singlet", "dipole_D": 0.89, "symmetry_number": 2}, "Re(SiCl3)Cl4": {"spin": "triplet", "other_spins_over_it_kJ_mol": {"singlet, as one determinant that mixes spins (⟨S²⟩ is 0.96 in ωB97M-V), so the pure spin's gap can be twice this": {"ωB97M-V": 31.0, "PW6B95-D3(BJ)": 26.1, "PBE0-D3(BJ)": 29.0, "r²SCAN-D4": 31.8}}, "reacting_bonds": ["Re–Si 2.43 Å, order 0.90", "Si–Cl 2.01 Å, order 1.29"], "charges_e": ["Re +0.31", "Si +0.27"], "dipole_D": 2.07, "symmetry_number": 1}}, "the_parted_bond_in_the_product": "Re–Cl 3.89 Å, order 0.03", "reaction_enthalpy_at_298_K_kJ_mol": {"ωB97M-V": -182.5, "PW6B95-D3(BJ)": -187.4, "PBE0-D3(BJ)": -195.3, "r²SCAN-D4": -188.9, "CCSD(T)": -185.9, "range": "12.8 kJ/mol, 7% of their mean size", "signs": "agree"}, "of_which_zero_point_kJ_mol": 6.2, "reaction_entropy_at_298_K_J_mol_K": -168.8, "ωB97M-V_reaction_free_energy_at_1_bar_kJ_mol": {"100 °C": -118.6, "200 °C": -100.7, "300 °C": -82.8, "400 °C": -65.0}, "paths": [{"whole_spin": "triplet", "tries": 216, "path": "The lowest that one search found. A lower one may exist.", "another_search": "Those tries were in two searches, and the other's path is 2.7 powers of ten slower at 300 °C in ωB97M-V.", "stages": [{"no_barrier": "On the potential the free reactants can fall together into the product with no barrier. ωB97X-D3(BJ) single points at 16 places on that approach, from -12 to -239 kJ/mol over those molecules in their lowest spins, show none over 4 kJ/mol, though one between two of them wouldn't show, and that functional and basis tend to bind more than ωB97M-V does."}]}], "rates": {"caution": "Some of these results are doubtful; see the notes after them.", "no_saddle": "The methods enter only by the reaction's free energy, so their agreement says nothing of the rate's error.", "°C": [100, 200, 300, 400], "log10_rate_constant_cm3_per_molecule_and_s": {"hard spheres": [-9.6, -9.6, -9.5, -9.5]}, "ωB97M-V_log10_chance_per_collision": [0.0, 0.0, 0.0, 0.0], "ωB97M-V_limited_at_300_°C_by": "the reactants' meeting, so this is only a ceiling, and the need to line up can make the real rate far lower", "notes_on_the_results": {"caution": ["The other search's path has a saddle, whose enthalpy in ωB97M-V is -31 kJ/mol over the free reactants, and gives a log10 rate constant of -12.2 at 300 °C. The path here may go through as narrow a pass, whose entropy its ceiling leaves out, so the real rate may be as low as that."]}}, "doubts": ["A single product has to lose its energy in collisions, so at a reactor's low pressure the rate can be far lower, or the product may fall apart in another way.", "An open 5d shell has strong spin–orbit coupling, which is left out, and can move these energies by tens of kJ/mol.", "Some of these results are doubtful; see the notes after them."], "notes_on_the_results": {"doubts": ["The other search's path has a saddle, whose enthalpy in ωB97M-V is -31 kJ/mol over the free reactants, and gives a log10 rate constant of -12.2 at 300 °C. The path here may go through as narrow a pass, whose entropy its ceiling leaves out, so the real rate may be as low as that.", "In the product an atom bridges the metal and a Si (Si–Cl 2.07 Å, order 1.06), which its formula doesn't show."]}, "run_times": ["search over shapes, conformers and spins, with the learned potential OrbMol-v2, 3 runs (3 to 9 atoms): 10 to 70 s each on 4 vCPUs (AMD EPYC).", "ωB97X-D3(BJ) relaxations and vibrations, and single points in four functionals, in PySCF, 2 runs (6 to 9 atoms): 3,505 to 5,826 s each on 16 vCPUs (AMD EPYC).", "ωB97X-D3(BJ) relaxations and vibrations, and single points in four functionals, in PySCF (3 atoms): 74 s on 4 vCPUs (AMD EPYC).", "search for a reaction's path, with the learned potential OrbMol-v2, 2 runs (9 atoms): 220 to 248 s each on 16 vCPUs (AMD EPYC).", "ωB97X-D3(BJ) saddle search and vibrations, and single points in four functionals, in PySCF (9 atoms): 8,544 s on 16 vCPUs (AMD EPYC).", "ωB97X-D3(BJ) relaxation of a complex, its vibrations, and single points in four functionals, in PySCF, 2 runs (9 atoms): 2,549 to 2,983 s each on 16 vCPUs (AMD EPYC, Intel Xeon).", "CCSD(T) in PySCF, with no result as it passed its time limit: 24,004 s on 32 vCPUs (AMD EPYC).", "CCSD(T) in a triple-zeta basis, and MP2 in that and a quadruple-zeta one, in PySCF (9 atoms): 23,078 s on 60 vCPUs (Intel Xeon).", "ωB97X-D3(BJ) single points along a path, in PySCF (9 atoms): 2,348 s on 16 vCPUs (AMD EPYC).", "CCSD(T) in a triple-zeta basis, and MP2 in that and a quadruple-zeta one, in PySCF (6 atoms): 4,475 s on 16 vCPUs (AMD EPYC).", "CCSD(T) in a triple-zeta basis, and MP2 in that and a quadruple-zeta one, in PySCF (3 atoms): 32 s on 4 vCPUs (AMD EPYC).", "CCSD(T) in a triple-zeta basis, and MP2 in that and a quadruple-zeta one, in PySCF (9 atoms): 19,203 s on 32 vCPUs (AMD EPYC)."]}